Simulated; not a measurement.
{"material": "P-62m Pd₂Si(10-10) on P-4m2 InGaSb₂(100) [zincblende (110)]", "family": "metals on semiconductors and insulators", "design": {"substrate": "InGaSb2", "film": "Pd2Si", "fit": 1}, "method": "One abrupt interface between two stoichiometric slabs in vacuum, at 0 K, with the film strained to the substrate. Indices are on the axes of each space group's standard setting. Each crystal was relaxed beforehand in r²SCAN+rVV10 in VASP. The learned potential PET-MAD ranked its faces and endings, and with D3 chose the arrangement, and but for magnetic metals and some other magnets set the film's thinning and inner displacements and each slab's far face, which DFT holds as they are. r²SCAN+rVV10 in our DFT code (PAW, 480 eV, dipole correction) relaxed up to 6 Å on each side of the interface, and the same atoms of each slab alone, for up to three pairs of endings. The values are those of the pair with the highest work of separation less the cost of its two cuts, which is the potential's less what the bare slabs gain in DFT. Band edges are those of the unstrained bulk crystals in HSE06, plus any spin–orbit shift from r²SCAN in VASP, lined up by the atoms' potentials in each slab's middle, and followed to the interface along any field there.", "check_against_measurements": {"summary": "The barriers were compared with published measurements on 249 pairs, whatever face was measured and with a pair's two barriers related by its measured gap, and were 0.45 eV off for electrons and 0.53 for holes (root mean square), with the largest misses on wide gaps. Their differences between two substrates under one metal beat predicting none, though for electrons only narrowly without the gaps of over 5 eV, but those between two metals on one substrate didn't: they were 0.44 eV off against 0.38, though 70% of those measured at 0.2 eV or more had the right sign. The works were compared with those of 62 pairs, mostly from liquid drops on ceramics or glass and then raised by 28% (the median by which the solid metals' calculated surface energies exceed their liquids' measured surface tensions), and were 0.76 J/m² too high on average, most of all on nitrides, SiC and diamond, and their differences were worse than predicting none (1.04 against 0.54 J/m²). The dipole is unchecked. Where two metals' barriers were calculated to differ by 0.65 eV or more, the measured difference was typically a third of that, so a ranking of metals is the calculation's, and may not hold in real contacts. The 25 electron barriers that were calculated at 0.6 eV or less, with 1.5 eV or more for holes, were 0.5 eV too low on average. About a fifth of the library was added after this comparison: most of its magnets, ordered alloys and semimetals, every crystal of over 24 atoms, and those with Pr, Nd or a noble gas. Eleven electron barriers with those metals, seven of them Cr's, were then 0.77 eV off, or 0.43 without Cr on BN, which was 2.2 eV too low. Three more were stopped unfinished.", "properties": {"electron barrier": {"bar": "missed, with an error in a change of substrate of 0.63 eV, against a bar of 0.40 and 1.31 for predicting no change", "least_change_taken_as_resolved": "0.65 eV"}, "hole barrier": {"bar": "missed, with an error in a change of substrate of 0.80 eV, against a bar of 0.40 and 1.71 for predicting no change", "least_change_taken_as_resolved": "0.8 eV"}}, "failed": {"a barrier's change between two metals on one substrate": "an error of 0.44 eV, against a bar of 0.40 and 0.38 for predicting no change", "work of separation": "an error in a change of 1.04 J/m², against a bar of 0.45 and 0.54 for predicting no change"}}, "known_limit": "Against measurements of liquid metals on crystals with a gap, this method's works of separation did worse than predicting no change. They are those of ideal, clean faces, and can be many times the measured ones, above all on diamond, SiC and nitrides.", "warnings": ["Under this face, InGaSb₂'s ordered cell has planes with unlike shares of In and Ga, where a random alloy's are alike. So its bare levels and the values belong to this ordering and ending, and needn't be the alloy's.", "InGaSb₂ is a small ordered cell, which stands for a crystal whose mixed atoms are usually disordered. Its gap and band edges may differ from a random one's by a few tenths of an eV.", "Nothing tests how far the two crystals would react in time, or whether this interface could be grown. Other faces, endings or oxygen contents can give very different values."], "caution": "Some of these results are doubtful; see the notes after them.", "substrate": {"formula": "InGaSb2", "space_group": "P-4m2", "lattice_lengths_A": [4.445, 4.445, 6.388], "face": "(100)", "cells_in_the_ending": 1, "outer_planes_before_relaxing": "InSb, GaSb at 2.2 Å", "on_the_relaxed_bare_face": "each element's outermost atom lies at a depth of 0.0 Å for Sb, 0.7 Å for In and 2.4 Å for Ga", "hse06_gap_eV": 0.11, "r2scan_rvv10_gap_without_spin_orbit_coupling_eV": 0.06, "spin_orbit_coupling_included": true, "bare_ionisation_energy_eV": 4.44, "bare_electron_affinity_eV": 4.32}, "film": {"formula": "Pd2Si", "space_group": "P-62m", "lattice_lengths_A": [6.466, 6.466, 3.492], "face": "(10-10)", "cells_in_the_ending": 1, "outer_planes_before_relaxing": "Pd, Si at 0.3 Å, Pd at 0.7 Å, Pd₂Si at 2.2 Å", "on_the_relaxed_bare_face": "each element's outermost atom lies at a depth of 0.0 Å for Pd and 0.2 Å for Si", "note": "The lattice lengths are the unstrained crystal's, and the bare levels the strained film's.", "bare_work_function_eV": 4.9}, "fit": "4 cells of Pd₂Si(10-10) on 3 of InGaSb₂(100), with [1-210] along [001], in 85.2 Å² and 168 atoms; the film is strained by −1.2% and −4.5% in the plane and +4.1% along its normal", "values": {"electron_barrier_eV": -0.11, "hole_barrier_eV": 0.22, "work_of_separation_J_per_m2": 1.55, "shortest_distance_across_A": 2.61, "interface_dipole_eV": 0.69}, "standard_errors": {"electron_barrier_eV": 0.2, "hole_barrier_eV": 0.2, "interface_dipole_eV": 0.2}, "definitions": {"electron_barrier_eV": "The substrate's conduction edge less the Fermi level.", "hole_barrier_eV": "The Fermi level less the substrate's valence edge.", "work_of_separation_J_per_m2": "The energy to part the interface into two relaxed slabs, with the film still strained.", "shortest_distance_across_A": "The shortest distance between an atom of the substrate and one of the film.", "interface_dipole_eV": "How far joining raises the film's levels against the substrate's, from where a common vacuum level puts them.", "standard_errors": "Rough allowances for tied endings, a field in a slab, charge in r²SCAN's bands or a semimetal's gap on the k-mesh. They aren't statistical, and leave out the method's own error."}, "search": ["the learned potential PET-MAD, with D3's dispersion, relaxed 96 placings of 6 pairs of endings, and has a work of separation of 1.65 J/m² for this one", "InGaSb₂ ends, before relaxing and in one cell of its face, in InSb, GaSb at 2.2 Å", "Pd₂Si ends, before relaxing and in one cell of its face, in Pd, Si at 0.3 Å, Pd at 0.7 Å, Pd₂Si at 2.2 Å", "InGaSb₂'s indices are on its ordered cell's axes, and its (100) is the (110) face of its parent zincblende"], "other_endings": ["in the same DFT with InGaSb₂ ending in GaSb, InSb at 2.2 Å, which ranks 0.06 J/m² behind: electron barrier −0.04 eV, hole barrier 0.15 eV, dipole +0.47 eV and work of separation 1.49 J/m², with a bare ionisation energy of 4.58 eV for InGaSb₂ and Si–Ga nearest across (its joined cell's furthest atom, of Pd, moved 0.40 Å; less sure, for charge in r²SCAN's own bands and a negative barrier)", "in the same DFT with Pd₂Si ending in Pd, Si at 0.4 Å, Pd at 0.7 Å, Pd at 1.9 Å, which ranks 0.09 J/m² behind: electron barrier 0.00 eV, hole barrier 0.11 eV, dipole +0.39 eV and work of separation 1.58 J/m², with a bare work function of 4.71 eV for Pd₂Si and Pd–Sb nearest across (its joined cell's furthest atom, of In, moved 0.68 Å; less sure, for charge in r²SCAN's own bands and a negative barrier)"], "bonding": "shortest distance across 2.61 Å (Pd–Sb, the film's atom first); contacts within 1.17 times their covalent radii and 0.7 Å of both atoms' shortest: Pd–Sb 8.2 per nm² at 2.61–2.97 Å, Pd–In 5.9 per nm² at 2.70–2.82 Å, Si–In 3.5 per nm² at 2.82–2.95 Å", "structure": {"cell_A": [[0.0, 6.388, 0.0], [-13.334, 0.0, 0.0], [0.0, 0.0, 51.2]], "symbols": "Ga Sb In Sb Ga Sb In Sb Ga Sb In Sb Ga Sb In Sb Ga Sb In Sb Ga Sb In Sb Ga Sb In Sb Ga Sb In Sb Ga Sb In Sb Ga Sb In Sb Ga Sb In Sb Ga Sb In Sb Ga Sb In Sb Ga Sb In Sb Ga Sb In Sb Pd Si Pd Pd Pd Si Pd Si Pd Pd Si Pd Pd Pd Si Pd Si Pd Pd Si Pd Pd Pd Si Pd Si Pd Pd Si Pd Pd Pd Si Pd Si Pd Pd Si Pd Pd Pd Si Pd Si Pd Pd Si Pd Pd Pd Si Pd Si Pd Pd Si Pd Pd Pd Si Pd Si Pd Pd Si Pd Pd Pd Si Pd Si Pd Pd Si Pd Pd Pd Si Pd Si Pd Pd Si Pd Pd Pd Si Pd Si Pd Pd Si Pd Pd Pd Si Pd Si Pd Pd Si Pd Pd Pd Si Pd Si Pd", "substrate_atoms": 60, "positions_from_the_learned_potential_A": [[-6.67, 2.76, 7.37], [-8.89, 1.56, 6.51], [-8.89, 0.08, 8.94], [-6.67, 4.74, 9.1], [-6.67, 3.19, 11.27], [-8.89, 1.71, 11.27], [-8.89, 0.0, 13.49], [-6.67, 4.68, 13.49], [-6.67, 3.19, 15.71], [-8.89, 1.71, 15.71], [-8.89, 0.0, 17.94], [-6.67, 4.68, 17.94], [-6.67, 3.19, 20.16], [-8.89, 1.71, 20.16], [-8.92, 0.0, 22.39], [-6.67, 4.72, 22.33], [-6.68, 3.1, 24.39], [-8.88, 1.68, 24.65], [-8.69, 0.2, 27.04], [-6.68, 4.38, 26.73], [-2.23, 2.76, 7.37], [-4.45, 1.56, 6.51], [-4.44, 0.08, 8.94], [-2.22, 4.74, 9.1], [-2.22, 3.19, 11.27], [-4.44, 1.71, 11.27], [-4.44, 0.0, 13.49], [-2.22, 4.68, 13.49], [-2.22, 3.19, 15.71], [-4.44, 1.71, 15.71], [-4.44, 0.0, 17.94], [-2.22, 4.68, 17.94], [-2.22, 3.19, 20.16], [-4.44, 1.71, 20.16], [-4.42, 0.01, 22.39], [-2.22, 4.69, 22.36], [-2.29, 3.25, 24.6], [-4.46, 1.68, 24.66], [-4.7, 0.18, 27.03], [-2.26, 4.88, 26.72], [-11.11, 2.76, 7.37], [-0.0, 1.56, 6.51], [-13.33, 0.08, 8.94], [-11.11, 4.74, 9.1], [-11.11, 3.19, 11.27], [0.0, 1.71, 11.27], [0.0, 0.0, 13.49], [-11.11, 4.68, 13.49], [-11.11, 3.19, 15.71], [0.0, 1.71, 15.71], [0.0, 0.0, 17.94], [-11.11, 4.68, 17.94], [-11.11, 3.19, 20.16], [0.0, 1.71, 20.16], [-0.01, 0.05, 22.43], [-11.12, 4.7, 22.36], [-11.05, 3.25, 24.59], [-0.0, 1.87, 24.59], [-13.32, 0.19, 26.77], [-11.08, 4.85, 26.72], [-5.05, 3.5, 44.69], [-6.71, 1.84, 44.38], [-6.71, 5.85, 44.22], [-5.05, 1.15, 42.63], [-6.71, 3.41, 42.45], [-5.05, 5.11, 42.64], [-6.71, 5.93, 41.01], [-6.71, 1.88, 40.6], [-5.04, 3.82, 40.24], [-5.04, 0.57, 39.01], [-6.71, 5.07, 38.69], [-6.71, 2.71, 38.32], [-5.04, 4.35, 36.75], [-6.71, 0.17, 36.75], [-5.04, 1.89, 36.75], [-6.71, 2.71, 35.17], [-6.71, 5.07, 34.8], [-5.04, 0.58, 34.48], [-5.06, 3.81, 33.25], [-6.71, 1.89, 32.89], [-6.69, 5.93, 32.48], [-5.09, 1.13, 30.81], [-6.72, 3.41, 30.99], [-5.08, 5.11, 30.82], [-6.73, 5.95, 29.04], [-6.74, 1.92, 29.04], [-5.02, 3.5, 28.69], [-8.38, 3.5, 44.69], [-10.05, 1.84, 44.38], [-10.05, 5.85, 44.22], [-8.38, 1.15, 42.63], [-10.05, 3.41, 42.45], [-8.38, 5.11, 42.64], [-10.05, 5.93, 41.01], [-10.04, 1.88, 40.6], [-8.38, 3.82, 40.24], [-8.38, 0.57, 39.01], [-10.04, 5.07, 38.69], [-10.04, 2.71, 38.32], [-8.38, 4.35, 36.75], [-10.04, 0.17, 36.75], [-8.38, 1.89, 36.75], [-10.04, 2.71, 35.17], [-10.04, 5.07, 34.8], [-8.38, 0.58, 34.48], [-8.36, 3.84, 33.26], [-10.0, 1.88, 32.89], [-10.03, 5.93, 32.48], [-8.34, 1.13, 30.86], [-9.95, 3.39, 31.01], [-8.34, 5.13, 30.86], [-10.08, 5.83, 29.26], [-10.03, 1.82, 29.1], [-8.42, 3.53, 28.66], [-11.71, 3.5, 44.69], [-0.04, 1.84, 44.38], [-0.05, 5.85, 44.22], [-11.71, 1.15, 42.63], [-0.05, 3.41, 42.45], [-11.71, 5.11, 42.64], [-0.05, 5.93, 41.01], [-0.04, 1.88, 40.6], [-11.71, 3.82, 40.24], [-11.71, 0.57, 39.01], [-0.04, 5.07, 38.69], [-0.04, 2.71, 38.32], [-11.71, 4.35, 36.75], [-0.04, 0.17, 36.75], [-11.71, 1.89, 36.75], [-0.04, 2.71, 35.17], [-0.04, 5.07, 34.8], [-11.71, 0.58, 34.48], [-11.69, 3.78, 33.22], [-0.04, 1.87, 32.91], [-0.03, 5.92, 32.49], [-11.69, 1.14, 30.85], [-0.05, 3.35, 31.05], [-11.7, 5.04, 30.94], [-0.06, 5.75, 29.37], [-0.05, 1.75, 29.06], [-11.72, 3.43, 28.82], [-1.71, 3.5, 44.69], [-3.38, 1.84, 44.38], [-3.38, 5.85, 44.22], [-1.71, 1.15, 42.63], [-3.38, 3.41, 42.45], [-1.71, 5.11, 42.64], [-3.38, 5.93, 41.01], [-3.37, 1.88, 40.6], [-1.71, 3.82, 40.24], [-1.71, 0.57, 39.01], [-3.38, 5.07, 38.69], [-3.38, 2.71, 38.32], [-1.71, 4.35, 36.75], [-3.38, 0.17, 36.75], [-1.71, 1.89, 36.75], [-3.38, 2.71, 35.17], [-3.38, 5.07, 34.8], [-1.71, 0.58, 34.48], [-1.74, 3.81, 33.23], [-3.4, 1.88, 32.9], [-3.43, 5.93, 32.47], [-1.74, 1.14, 30.88], [-3.46, 3.38, 31.01], [-1.73, 5.05, 30.98], [-3.3, 5.82, 29.25], [-3.37, 1.81, 29.09], [-1.7, 3.43, 28.82]], "relaxed_positions_A": [[-6.67, 2.76, 7.37], [-8.89, 1.56, 6.51], [-8.89, 0.08, 8.94], [-6.67, 4.74, 9.1], [-6.67, 3.19, 11.27], [-8.89, 1.71, 11.27], [-8.89, 0.0, 13.49], [-6.67, 4.68, 13.49], [-6.67, 3.19, 15.71], [-8.89, 1.71, 15.71], [-8.89, 0.0, 17.94], [-6.67, 4.68, 17.94], [-6.67, 3.19, 20.16], [-8.89, 1.71, 20.16], [-8.92, -0.02, 22.38], [-6.67, 4.7, 22.33], [-6.68, 3.06, 24.39], [-8.88, 1.62, 24.65], [-8.69, 0.17, 27.08], [-6.7, 4.21, 26.81], [-2.23, 2.76, 7.37], [-4.45, 1.56, 6.51], [-4.44, 0.08, 8.94], [-2.22, 4.74, 9.1], [-2.22, 3.19, 11.27], [-4.44, 1.71, 11.27], [-4.44, 0.0, 13.49], [-2.22, 4.68, 13.49], [-2.22, 3.19, 15.71], [-4.44, 1.71, 15.71], [-4.44, 0.0, 17.94], [-2.22, 4.68, 17.94], [-2.22, 3.19, 20.16], [-4.44, 1.71, 20.16], [-4.42, -0.02, 22.38], [-2.22, 4.67, 22.36], [-2.31, 3.21, 24.59], [-4.47, 1.62, 24.66], [-4.69, 0.14, 27.06], [-2.28, 4.83, 26.7], [-11.11, 2.76, 7.37], [-0.0, 1.56, 6.51], [-13.33, 0.08, 8.94], [-11.11, 4.74, 9.1], [-11.11, 3.19, 11.27], [0.0, 1.71, 11.27], [0.0, 0.0, 13.49], [-11.11, 4.68, 13.49], [-11.11, 3.19, 15.71], [0.0, 1.71, 15.71], [0.0, 0.0, 17.94], [-11.11, 4.68, 17.94], [-11.11, 3.19, 20.16], [0.0, 1.71, 20.16], [-0.01, 0.03, 22.43], [-11.13, 4.67, 22.36], [-11.04, 3.21, 24.59], [-0.01, 1.85, 24.59], [-13.35, 0.14, 26.75], [-11.08, 4.82, 26.7], [-5.04, 3.54, 44.71], [-6.71, 1.88, 44.4], [-6.71, 5.9, 44.24], [-5.04, 1.2, 42.65], [-6.71, 3.45, 42.47], [-5.04, 5.16, 42.66], [-6.71, 5.98, 41.03], [-6.7, 1.92, 40.62], [-5.04, 3.86, 40.26], [-5.04, 0.62, 39.03], [-6.71, 5.11, 38.71], [-6.71, 2.76, 38.34], [-5.04, 4.39, 36.76], [-6.71, 0.21, 36.76], [-5.04, 1.93, 36.76], [-6.71, 2.76, 35.19], [-6.71, 5.12, 34.82], [-5.04, 0.62, 34.49], [-5.07, 3.89, 33.26], [-6.71, 1.94, 32.91], [-6.71, 6.0, 32.46], [-5.1, 1.17, 30.77], [-6.71, 3.44, 30.99], [-5.07, 5.14, 30.85], [-6.7, 5.97, 28.96], [-6.71, 1.95, 28.94], [-4.96, 3.52, 28.74], [-8.38, 3.54, 44.71], [-10.04, 1.88, 44.4], [-10.04, 5.9, 44.24], [-8.37, 1.2, 42.65], [-10.04, 3.45, 42.47], [-8.37, 5.16, 42.66], [-10.04, 5.98, 41.03], [-10.03, 1.92, 40.62], [-8.37, 3.86, 40.26], [-8.37, 0.62, 39.03], [-10.04, 5.11, 38.71], [-10.04, 2.76, 38.34], [-8.37, 4.39, 36.76], [-10.04, 0.21, 36.76], [-8.37, 1.93, 36.76], [-10.04, 2.76, 35.19], [-10.04, 5.12, 34.82], [-8.37, 0.62, 34.49], [-8.35, 3.9, 33.27], [-10.01, 1.93, 32.93], [-10.0, 6.0, 32.46], [-8.31, 1.17, 30.77], [-9.97, 3.41, 31.05], [-8.34, 5.15, 30.84], [-10.11, 5.86, 29.28], [-10.07, 1.83, 29.08], [-8.45, 3.53, 28.73], [-11.71, 3.54, 44.71], [-0.04, 1.88, 44.4], [-0.04, 5.9, 44.24], [-11.71, 1.2, 42.65], [-0.04, 3.45, 42.47], [-11.71, 5.16, 42.66], [-0.04, 5.98, 41.03], [-0.03, 1.92, 40.62], [-11.71, 3.86, 40.26], [-11.71, 0.62, 39.03], [-0.04, 5.11, 38.71], [-0.04, 2.76, 38.34], [-11.71, 4.39, 36.76], [-0.04, 0.21, 36.76], [-11.71, 1.93, 36.76], [-0.04, 2.76, 35.19], [-0.04, 5.12, 34.82], [-11.71, 0.62, 34.49], [-11.68, 3.88, 33.26], [-0.04, 1.92, 32.93], [-0.04, 5.99, 32.49], [-11.69, 1.2, 30.86], [-0.04, 3.4, 31.07], [-11.7, 5.09, 30.97], [-0.04, 5.81, 29.39], [-0.04, 1.79, 29.05], [-11.71, 3.46, 28.84], [-1.71, 3.54, 44.71], [-3.37, 1.88, 44.4], [-3.37, 5.9, 44.24], [-1.71, 1.2, 42.65], [-3.37, 3.45, 42.47], [-1.71, 5.16, 42.66], [-3.37, 5.98, 41.03], [-3.37, 1.92, 40.62], [-1.71, 3.86, 40.26], [-1.71, 0.62, 39.03], [-3.37, 5.11, 38.71], [-3.37, 2.76, 38.34], [-1.71, 4.39, 36.76], [-3.37, 0.21, 36.76], [-1.71, 1.93, 36.76], [-3.37, 2.76, 35.19], [-3.37, 5.12, 34.82], [-1.71, 0.62, 34.49], [-1.73, 3.89, 33.26], [-3.4, 1.93, 32.93], [-3.41, 6.0, 32.46], [-1.72, 1.2, 30.86], [-3.43, 3.41, 31.06], [-1.72, 5.09, 30.97], [-3.31, 5.86, 29.29], [-3.34, 1.83, 29.08], [-1.7, 3.45, 28.84]], "largest_force_eV_per_A": 0.025}, "notes_on_the_results": {"warnings": ["r²SCAN inverts InGaSb₂'s bands, at least with spin–orbit coupling, so its shifts are those of its p and s levels at Γ, which were told apart once beforehand. Its edges are less sure for that.", "The Fermi level has reached r²SCAN's own conduction band, whose carriers hold it back, so the barriers are less sure. The edges are read just behind the relaxed atoms.", "A negative barrier's size isn't reliable, since the edges were corrected after the charge had settled, and the k-mesh misses the band's extremum. It means that there is little or no barrier, and that the other is about the gap."]}, "run_times": ["structure search with the learned potential PET-MAD and D3 (168 atoms): 344 s on 16 vCPUs (Intel Xeon).", "r²SCAN+rVV10 potentials and edges of a bulk crystal in our DFT code (4 atoms): 4 s on 16 vCPUs (AMD EPYC).", "HSE06 band edges of a bulk crystal in our DFT code (4 atoms): 6 s on 16 vCPUs (AMD EPYC).", "r²SCAN+rVV10 relaxation of a slab in our DFT code, 7 runs (60 to 168 atoms): 71 to 1,436 s each on 16 vCPUs (AMD EPYC, Intel Xeon).", "r²SCAN+rVV10 single point of a slab in our DFT code, 3 runs (168 atoms): 386 to 409 s each on 60 vCPUs (AMD EPYC).", "r²SCAN+rVV10 single point of a slab in our DFT code, 4 runs (60 to 108 atoms): 110 to 344 s each on 16 vCPUs (AMD EPYC, Intel Xeon)."]}